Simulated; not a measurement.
{"property": "nucleation of a metal on a surface: a small cluster, flat against heaped", "metal": "Ta", "atoms": 6, "substrate": "bare TiC(100)", "series": ["Ta clusters on bare TiC(100), by the number of atoms", "Clusters of 6 atoms on bare TiC(100), by the metal", "Clusters of 6 Ta atoms, by the substrate"], "slab": "The slab was cut from the bulk crystal, with 4 atomic layers. The lowest 2 are held at the bulk's places. Its cell has 104 atoms. ", "method": "Plane-wave PAW DFT, with a dipole correction, a 3×3 k-mesh and 0.15 eV of Gaussian smearing, from which the energies are extrapolated to none. r²SCAN+rVV10 (cutoff 450 eV) chose the structures. RPBE (420 eV) and PBEsol (420 eV) relaxed those again wherever they give a value, with no wider search. All are on r²SCAN+rVV10's lattice. In the DFT code each final energy had a search for lower electronic states with collinear spins, which doesn't try every magnetic order. There is no spin–orbit, zero-point or thermal term, and no vibrations were calculated. The free atom is in each method's lowest state, which needn't be the real atom's.", "search": "The learned potentials PET-MAD-S v1.6.0 and PET-OMat-S v1.0.0 (with D3) and a third one relaxed 490 random, grown and altered starts, and any that split or came within 4.3 Å of its periodic image was dropped. r²SCAN+rVV10 at 450 eV on a 2×2 k-mesh shifted off Γ began to relax 26 of their low structures, and went on with 2, of which 2 had the full settings. A potential also chose some of the relaxations' steps, but every structure here ends on DFT's own forces (at most 0.06 eV/Å, or 0.08 in the other relaxed methods).", "definitions": "A cluster is heaped if an atom sits on top of others, or stands over 1.2 Å above one and clearly further from the slab, so an upright one counts. Any other is called flat, and can be tilted, puckered or even three-dimensional. Either may be a saddle. One under which a bond of the slab has parted counts apart, as reacted. Reactions, alloying and defects weren't searched for. But for their difference, the energies are of the lower of flat and heaped, and a positive binding is a gain.", "known_errors": "This method missed our own marks against measurements. In r²SCAN+rVV10, dimers' binding on metals had a median error of 47% (0.09 eV; always guessing the measured median gives 34%), too strong in 6 of 14, with the right sign in 10 of 11 changes over 0.1 eV. Lone atoms' binding, nearly all on metals, had a median error of 26% (0.53 eV; always guessing the measured median gives 15%), too strong in 21 of 26, with the right sign in 48 of 62 changes over 0.1 eV. Whether the flat cluster of six is the lower gave the observed wetting in 50 of 59 pairs, and wrongly said 'wets' in 9 and 'does not wet' in 0, while guessing that metals alone are wetted gets 50. No nitride, silica or passivated face was among these. A search of twice the effort from another seed, on 25 random pairs of this sort, ended over 0.1 eV lower for 8 of 129 structures and as much higher for 1 (by at most 1.2 eV, or 11% of that one's binding against free atoms). It found 6 forms that the first hadn't, and missed 3. With a denser mesh (and a metal one layer thicker) or a wider sheet, the binding per atom of 12 clusters of four against free atoms moved by at most 0.09 eV (2%). Heaped less flat moved by at most 0.11 eV (10% of its mean size), but for one case whose new search missed the lowest heap, by 2.0 eV.", "doubts": ["Some of these results are doubtful; see the notes after them."], "energies_eV": {"heaped less flat, for the whole cluster (positive if flat is lower)": {"r²SCAN+rVV10": 1.0, "RPBE": 0.73, "PBEsol": 0.93}, "binding per atom, against lone adatoms": {"r²SCAN+rVV10": 1.13, "RPBE": 1.08, "PBEsol": 1.2}, "binding of the last atom, against a lone adatom": {"r²SCAN+rVV10": 1.94, "RPBE": 1.8, "PBEsol": 2.03}, "energy per atom over the bulk metal": {"r²SCAN+rVV10": 1.48, "RPBE": 1.37, "PBEsol": 1.37}, "binding per atom, against free atoms": {"r²SCAN+rVV10": 6.83, "RPBE": 6.1, "PBEsol": 7.56}, "binding against two clusters, of 4 and 2 atoms": {"r²SCAN+rVV10": 2.19, "RPBE": 2.04, "PBEsol": 2.26}, "binding against two clusters, of 3 and 3 atoms": {"r²SCAN+rVV10": 2.87, "PBEsol": 2.6}}, "agreement_on_the_sign": {"heaped less flat, for the whole cluster (positive if flat is lower)": "all 3 methods agree", "binding per atom, against lone adatoms": "all 3 methods agree"}, "structures_in_r²SCAN+rVV10": {"surface_cell_ang": [[11.02, 0.0], [0.0, 11.02]], "flat": {"shape": "planar", "raised_atoms": 0, "distances_between_neighbours_ang": [2.51, 2.52, 2.6, 2.76, 2.77, 2.81, 2.82, 3.14, 3.15], "each_atom's_nearest_in_the_slab_ang": ["C 2.06", "C 2.09", "C 1.99", "C 2.10", "C 2.07", "C 1.99"], "heights_over_the_clean_slab's_highest_atom_but_H_ang": [2.05, 2.16, 1.98, 2.16, 2.05, 1.98], "largest_move_of_a_slab_atom_but_H_ang": 0.23, "bader_charge_e": 1.89, "atoms'_Hirshfeld_moments_muB": [0.2, 0.3, 0.0, 0.1, -0.3, 0.3], "moment_of_the_cell_muB": 0.6, "work_function_eV": 3.55, "binding_within_the_cluster_lifted_off_and_frozen_eV": 20.85, "binding_of_that_frozen_cluster_to_the_slab_eV": 20.11, "distance_to_its_periodic_image_ang": 4.4, "atoms_from_its_middle_ang": ["Ta 0.92 0.92 -0.02", "Ta -1.55 2.16 0.10", "Ta -3.38 0.44 -0.08", "Ta 1.55 -2.15 0.10", "Ta -0.92 -0.92 -0.02", "Ta 3.38 -0.44 -0.08"], "nearest_slab_atoms_ang": ["C -3.43 0.41 -2.07", "C 3.42 -0.41 -2.07", "C 0.89 1.27 -2.05", "C -0.89 -1.28 -2.05", "C -1.68 2.96 -1.83", "C 1.67 -2.97 -1.83", "Ti 1.26 -0.84 -2.24", "Ti -1.26 0.83 -2.24", "Ti 3.86 -2.60 -2.13", "Ti -3.86 2.59 -2.13", "Ti 5.51 0.00 -2.20", "Ti 3.01 1.77 -2.16", "Ti -3.01 -1.78 -2.16", "Ti 0.46 3.44 -2.13", "Ti -0.46 -3.45 -2.13"]}, "heaped": {"shape": "three-dimensional", "raised_atoms": 1, "distances_between_neighbours_ang": [2.61, 2.61, 2.63, 2.69, 2.69, 2.7, 2.7, 2.76, 2.83, 2.84], "each_atom's_nearest_in_the_slab_ang": ["C 2.06", "C 2.04", "C 2.06", "C 2.30, C 2.30, Ti 2.52", "C 2.29, C 2.30, Ti 2.52", "C 3.38"], "heights_over_the_clean_slab's_highest_atom_but_H_ang": [2.09, 2.16, 2.1, 1.97, 1.97, 3.36], "largest_move_of_a_slab_atom_but_H_ang": 0.29, "bader_charge_e": 2.21, "atoms'_Hirshfeld_moments_muB": [0.0, 0.0, 0.0, 0.0, 0.0, 0.0], "moment_of_the_cell_muB": 0.0, "work_function_eV": 3.5, "binding_within_the_cluster_lifted_off_and_frozen_eV": 23.53, "binding_of_that_frozen_cluster_to_the_slab_eV": 16.43, "distance_to_its_periodic_image_ang": 6.5, "atoms_from_its_middle_ang": ["Ta -1.17 1.93 -0.18", "Ta -2.38 -0.48 -0.12", "Ta -0.33 -2.23 -0.18", "Ta 2.17 -0.91 -0.30", "Ta 1.66 1.67 -0.31", "Ta 0.06 0.01 1.09"], "nearest_slab_atoms_ang": ["C -3.12 -0.63 -2.01", "C -0.54 -2.35 -2.23", "C -1.40 1.96 -2.23", "C 2.79 2.73 -1.99", "C 1.25 0.25 -2.07", "C 3.64 -1.45 -1.98", "Ti 0.65 2.44 -2.49", "Ti 1.55 -2.01 -2.48", "Ti -0.88 -0.18 -2.31", "Ti 3.35 0.67 -2.41", "Ti -1.89 4.09 -2.41", "Ti -0.16 -4.49 -2.42", "Ti -3.59 1.54 -2.36", "Ti -2.74 -2.81 -2.35"]}}, "lone_adatom": {"binding_against_the_free_atom_eV": {"r²SCAN+rVV10": 5.7, "RPBE": 5.02, "PBEsol": 6.36}, "in_r²SCAN+rVV10": {"each_atom's_nearest_in_the_slab_ang": ["C 1.99, C 1.99"], "heights_over_the_clean_slab's_highest_atom_but_H_ang": [1.71], "largest_move_of_a_slab_atom_but_H_ang": 0.36, "bader_charge_e": 0.87, "atoms'_Hirshfeld_moments_muB": [0.0], "moment_of_the_cell_muB": 0.0, "work_function_eV": 3.82}}, "free_atom's_unpaired_electrons": {"r²SCAN+rVV10": 3.0, "RPBE": 3.0, "PBEsol": 3.0}, "bulk_metal_cohesive_energy_eV": {"r²SCAN+rVV10": 8.31, "RPBE": 7.48, "PBEsol": 8.93}, "clean_slab_in_r²SCAN+rVV10": {"work_function_eV": 4.5}, "other_runs": "Those of the lone adatom, the clean slab and the other references are in this pair's record of two atoms, and each smaller cluster's in its own.", "notes_on_the_results": {"doubts": ["With 6 Ta a learned potential gave a lower structure that came too near its periodic image, such as an endless chain, so a larger cell may hold a lower and longer shape.", "With 3 and 5 Ta a reacted structure lies lower in r²SCAN+rVV10, so the intact ones that the energies use are only metastable.", "The program questioned the state or energy of the flat cluster in r²SCAN+rVV10 (unconfirmed_state)."]}, "run_times": ["relaxations with a learned potential, and not DFT, 5 runs (110 atoms): 1 to 29 s each on one shared H100.", "search for a cluster's structures on the learned potential PET-MAD-S v1.6.0 (110 atoms): 876 s on 8 vCPUs (AMD EPYC).", "search for a cluster's structures on the learned potential PET-OMat-S v1.0.0 (110 atoms): 447 s on 8 vCPUs (AMD EPYC).", "r²SCAN+rVV10 points of a first look at a cluster, in the DFT code, 10 runs (110 atoms): 73 to 314 s each on 8 vCPUs (AMD EPYC, AMD EPYC 9755, Intel Xeon).", "r²SCAN+rVV10 points of a first look at a cluster (first steps chosen on PET-OMat-S v1.0.0, corrected to them), in the DFT code, 9 runs (110 atoms): 85 to 333 s each on 8 vCPUs (AMD EPYC, AMD EPYC 9755, Intel Xeon).", "r²SCAN+rVV10 points of a first look at a cluster (first steps chosen on PET-MAD-S v1.6.0, corrected to them), in the DFT code, 7 runs (110 atoms): 133 to 352 s each on 8 vCPUs (AMD EPYC, AMD EPYC 9755, Intel Xeon).", "r²SCAN+rVV10 points that relax a cluster (first steps chosen on PET-MAD-S v1.6.0, corrected to them), in the DFT code (110 atoms): 498 s on 8 vCPUs (Intel Xeon).", "r²SCAN+rVV10 points that relax a cluster, with the search for lower states (first steps chosen on PET-MAD-S v1.6.0, corrected to them), in the DFT code, 2 runs (110 atoms): 1,247 to 4,862 s each on 32 vCPUs (AMD EPYC 9755, Intel Xeon).", "RPBE points that relax a cluster, with the search for lower states (first steps chosen on PET-MAD-S v1.6.0, corrected to them), in the DFT code, 2 runs (110 atoms): 278 to 301 s each on 32 vCPUs (AMD EPYC, Intel Xeon).", "PBEsol points that relax a cluster, with the search for lower states (first steps chosen on PET-MAD-S v1.6.0, corrected to them), in the DFT code, 2 runs (110 atoms): 312 to 523 s each on 32 vCPUs (AMD EPYC, Intel Xeon).", "r²SCAN+rVV10 single points of a cluster lifted off its slab, with the search for lower states, in the DFT code, 2 runs (6 atoms): 586 to 1,146 s each on 8 vCPUs (AMD EPYC, Intel Xeon)."]}